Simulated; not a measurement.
{"material": "Pm-3m SrTl(100) on Pmn2₁ Cu₂MgSiSe₄(010)", "family": "metals on semiconductors and insulators", "design": {"substrate": "Cu2MgSiSe4", "film": "SrTl", "fit": 1}, "method": "One abrupt interface between two stoichiometric slabs in vacuum, at 0 K, with the film strained to the substrate. Indices are on the axes of each space group's standard setting. Each crystal was relaxed beforehand in r²SCAN+rVV10 in VASP. The learned potential PET-MAD ranked its faces and endings, and with D3 chose the arrangement, and but for magnetic metals and some other magnets set the film's thinning and inner displacements and each slab's far face, which DFT holds as they are. r²SCAN+rVV10 in our DFT code (PAW, 480 eV, dipole correction) relaxed up to 6 Å on each side of the interface, and the same atoms of each slab alone, for up to three pairs of endings. The values are those of the pair with the highest work of separation less the cost of its two cuts, which is the potential's less what the bare slabs gain in DFT. Band edges are those of the unstrained bulk crystals in HSE06, plus any spin–orbit shift from r²SCAN in VASP, lined up by the atoms' potentials in each slab's middle, and followed to the interface along any field there.", "check_against_measurements": {"summary": "The barriers were compared with published measurements on 249 pairs, whatever face was measured and with a pair's two barriers related by its measured gap, and were 0.45 eV off for electrons and 0.53 for holes (root mean square), with the largest misses on wide gaps. Their differences between two substrates under one metal beat predicting none, though for electrons only narrowly without the gaps of over 5 eV, but those between two metals on one substrate didn't: they were 0.44 eV off against 0.38, though 70% of those measured at 0.2 eV or more had the right sign. The works were compared with those of 62 pairs, mostly from liquid drops on ceramics or glass and then raised by 28% (the median by which the solid metals' calculated surface energies exceed their liquids' measured surface tensions), and were 0.76 J/m² too high on average, most of all on nitrides, SiC and diamond, and their differences were worse than predicting none (1.04 against 0.54 J/m²). The dipole is unchecked. Where two metals' barriers were calculated to differ by 0.65 eV or more, the measured difference was typically a third of that, so a ranking of metals is the calculation's, and may not hold in real contacts. The 25 electron barriers that were calculated at 0.6 eV or less, with 1.5 eV or more for holes, were 0.5 eV too low on average. About a fifth of the library was added after this comparison: most of its magnets, ordered alloys and semimetals, every crystal of over 24 atoms, and those with Pr, Nd or a noble gas. Eleven electron barriers with those metals, seven of them Cr's, were then 0.77 eV off, or 0.43 without Cr on BN, which was 2.2 eV too low. Three more were stopped unfinished.", "properties": {"electron barrier": {"bar": "missed, with an error in a change of substrate of 0.63 eV, against a bar of 0.40 and 1.31 for predicting no change", "least_change_taken_as_resolved": "0.65 eV"}, "hole barrier": {"bar": "missed, with an error in a change of substrate of 0.80 eV, against a bar of 0.40 and 1.71 for predicting no change", "least_change_taken_as_resolved": "0.8 eV"}}, "failed": {"a barrier's change between two metals on one substrate": "an error of 0.44 eV, against a bar of 0.40 and 0.38 for predicting no change", "work of separation": "an error in a change of 1.04 J/m², against a bar of 0.45 and 0.54 for predicting no change"}}, "known_limit": "Against measurements of liquid metals on crystals with a gap, this method's works of separation did worse than predicting no change. They are those of ideal, clean faces, and can be many times the measured ones, above all on diamond, SiC and nitrides.", "warnings": ["Nothing tests how far the two crystals would react in time, or whether this interface could be grown. Other faces, endings or oxygen contents can give very different values."], "caution": "Some of these results are doubtful; see the notes after them.", "substrate": {"formula": "Cu2MgSiSe4", "space_group": "Pmn2_1", "lattice_lengths_A": [7.916, 6.763, 6.495], "face": "(010)", "cells_in_the_ending": 1, "outer_planes_before_relaxing": "Cu₂Se₂, MgSiSe at 1.1 Å, Se at 1.3 Å", "on_the_relaxed_bare_face": "each element's outermost atom lies at a depth of 0.0 Å for Se, 0.8 Å for Cu, 1.1 Å for Si and 1.3 Å for Mg", "hse06_gap_eV": 2.12, "r2scan_rvv10_gap_without_spin_orbit_coupling_eV": 1.35, "spin_orbit_coupling_included": true, "bare_ionisation_energy_eV": 5.67, "bare_electron_affinity_eV": 3.55}, "film": {"formula": "SrTl", "space_group": "Pm-3m", "lattice_lengths_A": [4.033, 4.033, 4.033], "face": "(100)", "cells_in_the_ending": 1, "outer_planes_before_relaxing": "Sr, Tl at 2.0 Å", "on_the_relaxed_bare_face": "each element's outermost atom lies at a depth of 0.0 Å for Sr and 1.9 Å for Tl", "note": "The lattice lengths are the unstrained crystal's, and the bare levels the strained film's.", "bare_work_function_eV": 2.95}, "fit": "10 cells of SrTl(100) on 3 of Cu₂MgSiSe₄(010), with [010] along [100], in 154.2 Å² and 252 atoms; the film is strained by −1.9% and −3.4% in the plane and +2.8% along its normal", "values": {"electron_barrier_eV": 0.56, "hole_barrier_eV": 1.55, "work_of_separation_J_per_m2": 1.18, "shortest_distance_across_A": 2.79, "interface_dipole_eV": -1.16}, "standard_errors": {}, "definitions": {"electron_barrier_eV": "The substrate's conduction edge less the Fermi level.", "hole_barrier_eV": "The Fermi level less the substrate's valence edge.", "work_of_separation_J_per_m2": "The energy to part the interface into two relaxed slabs, with the film still strained.", "shortest_distance_across_A": "The shortest distance between an atom of the substrate and one of the film.", "interface_dipole_eV": "How far joining raises the film's levels against the substrate's, from where a common vacuum level puts them."}, "search": ["the learned potential PET-MAD, with D3's dispersion, relaxed 32 placings of 2 pairs of endings, and has a work of separation of 1.32 J/m² for this one", "Cu₂MgSiSe₄ ends, before relaxing and in one cell of its face, in Cu₂Se₂, MgSiSe at 1.1 Å, Se at 1.3 Å", "SrTl ends, before relaxing and in one cell of its face, in Sr, Tl at 2.0 Å"], "other_endings": ["in the same DFT with SrTl ending in Tl, Sr at 2.0 Å, which ranks 0.55 J/m² behind: electron barrier 0.84 eV, hole barrier 1.28 eV, dipole −0.34 eV and work of separation 0.60 J/m², with a bare work function of 4.05 eV for SrTl and Tl–Cu nearest across (its joined cell's furthest atom, of Sr, moved 1.09 Å; less sure, for a slab that may have changed form)"], "bonding": "shortest distance across 2.79 Å (Tl–Cu, the film's atom first); contacts within 1.17 times their covalent radii and 0.7 Å of both atoms' shortest: Tl–Cu 1.3 per nm² at 2.79–3.01 Å, Sr–Se 16.9 per nm² at 2.89–3.67 Å, Tl–Se 0.6 per nm² at 2.93 Å, Sr–Cu 11.7 per nm² at 2.97–3.31 Å, Sr–Si 0.6 per nm² at 3.36 Å, Sr–Mg 0.6 per nm² at 3.64 Å", "structure": {"cell_A": [[0.0, 7.916, 0.0], [-19.485, 0.0, 0.0], [0.0, 0.0, 51.2]], "symbols": "Se Se Cu Cu Se Si Mg Se Se Mg Si Se Cu Cu Se Se Se Se Cu Cu Se Si Mg Se Se Mg Si Se Cu Cu Se Se Se Se Cu Cu Se Si Mg Se Se Mg Si Se Cu Cu Se Se Se Se Cu Cu Se Si Mg Se Se Mg Si Se Cu Cu Se Se Se Se Cu Cu Se Si Mg Se Se Mg Si Se Cu Cu Se Se Se Se Cu Cu Se Si Mg Se Se Mg Si Se Cu Cu Se Se Se Se Cu Cu Se Si Mg Se Se Mg Si Se Cu Cu Se Se Se Se Cu Cu Se Si Mg Se Se Mg Si Se Cu Cu Se Se Se Se Cu Cu Se Si Mg Se Se Mg Si Se Cu Cu Se Se Se Se Cu Cu Se Si Mg Se Se Mg Si Se Cu Cu Se Se Se Se Cu Cu Se Si Mg Se Se Mg Si Se Cu Cu Se Se Se Se Cu Cu Se Si Mg Se Se Mg Si Se Cu Cu Se Se Tl Sr Tl Sr Tl Sr Tl Sr Tl Sr Tl Sr Tl Sr Tl Sr Tl Sr Tl Sr Tl Sr Tl Sr Tl Sr Tl Sr Tl Sr Tl Sr Tl Sr Tl Sr Tl Sr Tl Sr Tl Sr Tl Sr Tl Sr Tl Sr Tl Sr Tl Sr Tl Sr Tl Sr Tl Sr Tl Sr", "substrate_atoms": 192, "positions_from_the_learned_potential_A": [[-12.24, 1.83, 6.89], [-12.24, 6.09, 6.89], [-10.07, 1.98, 7.71], [-10.07, 5.93, 7.72], [-8.79, 7.91, 7.86], [-12.96, 0.0, 8.05], [-12.84, 3.96, 8.23], [-8.97, 3.96, 8.34], [-12.28, 0.0, 10.26], [-9.69, 7.92, 10.29], [-9.69, 3.96, 10.51], [-11.98, 3.96, 10.64], [-6.5, 1.95, 11.46], [-6.5, 5.96, 11.46], [-8.88, 2.12, 11.6], [-8.88, 5.8, 11.6], [-12.13, 1.84, 13.73], [-12.13, 6.08, 13.73], [-9.75, 2.0, 13.87], [-9.75, 5.91, 13.87], [-8.73, 0.0, 14.72], [-12.93, 0.0, 14.85], [-12.91, 3.96, 15.0], [-9.0, 3.96, 15.06], [-12.25, 0.0, 17.03], [-9.66, 0.0, 17.09], [-9.69, 3.96, 17.24], [-11.98, 3.96, 17.37], [-6.5, 1.95, 18.22], [-6.5, 5.96, 18.22], [-8.88, 2.12, 18.36], [-8.88, 5.8, 18.36], [-12.13, 1.84, 20.49], [-12.13, 6.08, 20.49], [-9.75, 2.0, 20.63], [-9.75, 5.91, 20.63], [-8.73, 0.0, 21.48], [-12.93, 0.0, 21.61], [-12.91, 3.96, 21.76], [-9.0, 3.96, 21.82], [-12.25, 0.0, 23.8], [-9.66, 0.0, 23.85], [-9.69, 3.96, 24.0], [-11.98, 3.96, 24.13], [-6.5, 1.95, 24.98], [-6.5, 5.96, 24.98], [-8.88, 2.12, 25.12], [-8.88, 5.8, 25.12], [-12.19, 1.86, 27.26], [-12.18, 6.07, 27.28], [-9.82, 2.0, 27.34], [-9.8, 5.95, 27.35], [-8.79, 0.02, 28.17], [-12.98, 0.01, 28.35], [-12.78, 3.96, 28.66], [-9.08, 3.97, 28.47], [-12.36, 0.08, 30.51], [-9.83, 7.71, 30.51], [-9.41, 4.24, 30.74], [-11.74, 4.01, 31.06], [-6.49, 1.86, 31.3], [-8.27, 5.97, 31.68], [-8.82, 2.02, 31.59], [-6.72, 6.02, 33.43], [-5.74, 1.83, 6.89], [-5.74, 6.09, 6.89], [-3.58, 1.98, 7.71], [-3.58, 5.93, 7.72], [-2.29, 7.91, 7.86], [-6.47, 0.0, 8.05], [-6.34, 3.96, 8.23], [-2.48, 3.96, 8.34], [-5.78, 0.0, 10.26], [-3.19, 7.92, 10.29], [-3.2, 3.96, 10.51], [-5.49, 3.96, 10.64], [-0.0, 1.95, 11.46], [-0.0, 5.96, 11.46], [-2.39, 2.12, 11.6], [-2.39, 5.8, 11.6], [-5.64, 1.84, 13.73], [-5.64, 6.08, 13.73], [-3.25, 2.0, 13.87], [-3.25, 5.91, 13.87], [-2.24, 0.0, 14.72], [-6.44, 0.0, 14.85], [-6.42, 3.96, 15.0], [-2.5, 3.96, 15.06], [-5.75, 0.0, 17.03], [-3.17, 0.0, 17.09], [-3.19, 3.96, 17.24], [-5.48, 3.96, 17.37], [-0.0, 1.95, 18.22], [-0.0, 5.96, 18.22], [-2.39, 2.12, 18.36], [-2.39, 5.8, 18.36], [-5.64, 1.84, 20.49], [-5.64, 6.08, 20.49], [-3.25, 2.0, 20.63], [-3.25, 5.91, 20.63], [-2.24, 0.0, 21.48], [-6.44, 0.0, 21.61], [-6.42, 3.96, 21.76], [-2.5, 3.96, 21.82], [-5.75, 0.0, 23.8], [-3.17, 0.0, 23.85], [-3.19, 3.96, 24.0], [-5.48, 3.96, 24.13], [-0.0, 1.95, 24.98], [-0.0, 5.96, 24.98], [-2.39, 2.12, 25.12], [-2.39, 5.8, 25.12], [-5.62, 1.79, 27.25], [-5.63, 6.07, 27.23], [-3.24, 1.95, 27.39], [-3.25, 5.92, 27.39], [-2.15, 7.9, 28.23], [-6.52, 7.89, 28.3], [-6.55, 3.93, 28.32], [-2.47, 3.93, 28.5], [-5.97, 7.63, 30.53], [-3.41, 7.83, 30.37], [-3.36, 3.9, 30.57], [-5.63, 3.95, 30.74], [-18.19, 1.94, 32.51], [-18.19, 6.02, 32.5], [-2.78, 2.05, 31.93], [-2.76, 5.75, 31.92], [-18.73, 1.83, 6.89], [-18.73, 6.09, 6.89], [-16.57, 1.98, 7.71], [-16.57, 5.93, 7.72], [-15.28, 7.91, 7.86], [-19.46, 0.0, 8.05], [-19.33, 3.96, 8.23], [-15.47, 3.96, 8.34], [-18.77, 0.0, 10.26], [-16.18, 7.92, 10.29], [-16.19, 3.96, 10.51], [-18.48, 3.96, 10.64], [-12.99, 1.95, 11.46], [-12.99, 5.96, 11.46], [-15.38, 2.12, 11.6], [-15.38, 5.8, 11.6], [-18.63, 1.84, 13.73], [-18.63, 6.08, 13.73], [-16.24, 2.0, 13.87], [-16.24, 5.91, 13.87], [-15.23, 0.0, 14.72], [-19.43, 0.0, 14.85], [-19.41, 3.96, 15.0], [-15.49, 3.96, 15.06], [-18.74, 0.0, 17.03], [-16.16, 0.0, 17.09], [-16.18, 3.96, 17.24], [-18.47, 3.96, 17.37], [-12.99, 1.95, 18.22], [-12.99, 5.96, 18.22], [-15.38, 2.12, 18.36], [-15.38, 5.8, 18.36], [-18.63, 1.84, 20.49], [-18.63, 6.08, 20.49], [-16.24, 2.0, 20.63], [-16.24, 5.91, 20.63], [-15.23, 0.0, 21.48], [-19.43, 0.0, 21.61], [-19.41, 3.96, 21.76], [-15.49, 3.96, 21.82], [-18.74, 0.0, 23.8], [-16.16, 0.0, 23.85], [-16.18, 3.96, 24.0], [-18.47, 3.96, 24.13], [-12.99, 1.95, 24.98], [-12.99, 5.96, 24.98], [-15.38, 2.12, 25.12], [-15.38, 5.8, 25.12], [-18.62, 1.83, 27.32], [-18.61, 6.07, 27.32], [-16.24, 2.05, 27.38], [-16.23, 5.85, 27.38], [-15.27, 7.91, 28.2], [-19.34, 7.91, 28.5], [-19.37, 3.95, 28.58], [-15.41, 3.96, 28.6], [-18.59, 0.02, 30.84], [-15.97, 0.05, 30.59], [-16.13, 3.98, 30.75], [-18.47, 3.98, 31.07], [-10.91, 2.28, 32.87], [-10.55, 5.86, 32.48], [-15.35, 2.16, 32.1], [-15.37, 5.84, 32.08], [-6.73, 6.0, 44.31], [-8.68, 4.02, 42.26], [-6.73, 6.0, 40.26], [-8.77, 4.0, 38.07], [-6.69, 6.06, 36.34], [-8.68, 3.94, 34.13], [-2.83, 6.0, 44.31], [-4.78, 4.02, 42.26], [-2.84, 6.0, 40.26], [-4.72, 3.99, 38.09], [-2.75, 6.18, 35.97], [-4.66, 3.99, 33.9], [-18.42, 6.0, 44.31], [-0.89, 4.02, 42.26], [-18.43, 6.0, 40.26], [-0.87, 4.01, 38.04], [-18.76, 6.11, 35.76], [-0.92, 3.96, 33.69], [-14.52, 6.0, 44.31], [-16.47, 4.02, 42.26], [-14.53, 6.0, 40.26], [-16.51, 4.01, 38.1], [-14.41, 6.12, 36.11], [-16.64, 3.99, 34.34], [-10.63, 6.0, 44.31], [-12.58, 4.02, 42.26], [-10.63, 6.0, 40.26], [-12.59, 4.02, 38.12], [-10.99, 5.91, 35.64], [-13.13, 4.08, 33.72], [-6.73, 2.04, 44.31], [-8.68, 0.06, 42.26], [-6.73, 2.04, 40.26], [-8.78, 0.12, 38.07], [-6.64, 1.99, 36.02], [-8.82, 0.13, 34.08], [-2.83, 2.04, 44.31], [-4.78, 0.06, 42.26], [-2.84, 2.04, 40.26], [-4.74, 0.09, 38.18], [-2.7, 1.85, 36.01], [-4.72, 0.17, 33.82], [-18.42, 2.04, 44.31], [-0.89, 0.06, 42.26], [-18.43, 2.04, 40.26], [-0.86, 0.05, 38.19], [-18.76, 1.86, 35.75], [-0.92, 7.91, 33.43], [-14.52, 2.04, 44.31], [-16.47, 0.06, 42.26], [-14.53, 2.04, 40.26], [-16.53, 0.06, 38.11], [-14.41, 1.92, 36.1], [-16.51, 0.03, 34.24], [-10.63, 2.04, 44.31], [-12.58, 0.06, 42.26], [-10.63, 2.04, 40.26], [-12.52, 0.06, 38.14], [-11.11, 2.12, 35.66], [-12.86, 0.01, 33.49]], "relaxed_positions_A": [[-12.24, 1.83, 6.89], [-12.24, 6.09, 6.89], [-10.07, 1.98, 7.71], [-10.07, 5.93, 7.72], [-8.79, 7.91, 7.86], [-12.96, 0.0, 8.05], [-12.84, 3.96, 8.23], [-8.97, 3.96, 8.34], [-12.28, 0.0, 10.26], [-9.69, 7.92, 10.29], [-9.69, 3.96, 10.51], [-11.98, 3.96, 10.64], [-6.5, 1.95, 11.46], [-6.5, 5.96, 11.46], [-8.88, 2.12, 11.6], [-8.88, 5.8, 11.6], [-12.13, 1.84, 13.73], [-12.13, 6.08, 13.73], [-9.75, 2.0, 13.87], [-9.75, 5.91, 13.87], [-8.73, 0.0, 14.72], [-12.93, 0.0, 14.85], [-12.91, 3.96, 15.0], [-9.0, 3.96, 15.06], [-12.25, 0.0, 17.03], [-9.66, 0.0, 17.09], [-9.69, 3.96, 17.24], [-11.98, 3.96, 17.37], [-6.5, 1.95, 18.22], [-6.5, 5.96, 18.22], [-8.88, 2.12, 18.36], [-8.88, 5.8, 18.36], [-12.13, 1.84, 20.49], [-12.13, 6.08, 20.49], [-9.75, 2.0, 20.63], [-9.75, 5.91, 20.63], [-8.73, 0.0, 21.48], [-12.93, 0.0, 21.61], [-12.91, 3.96, 21.76], [-9.0, 3.96, 21.82], [-12.25, 0.0, 23.8], [-9.66, 0.0, 23.85], [-9.69, 3.96, 24.0], [-11.98, 3.96, 24.13], [-6.5, 1.95, 24.98], [-6.5, 5.96, 24.98], [-8.88, 2.12, 25.12], [-8.88, 5.8, 25.12], [-12.19, 1.88, 27.25], [-12.19, 6.08, 27.28], [-9.8, 2.0, 27.37], [-9.81, 5.95, 27.35], [-8.79, 0.01, 28.19], [-12.99, 0.04, 28.36], [-12.76, 3.96, 28.72], [-9.1, 3.98, 28.51], [-12.41, 0.17, 30.51], [-9.89, 7.62, 30.56], [-9.37, 4.18, 30.83], [-11.71, 4.05, 31.1], [-6.51, 1.86, 31.24], [-8.37, 5.95, 31.74], [-8.84, 1.9, 31.55], [-6.68, 6.07, 33.37], [-5.74, 1.83, 6.89], [-5.74, 6.09, 6.89], [-3.58, 1.98, 7.71], [-3.58, 5.93, 7.72], [-2.29, 7.91, 7.86], [-6.47, 0.0, 8.05], [-6.34, 3.96, 8.23], [-2.48, 3.96, 8.34], [-5.78, 0.0, 10.26], [-3.19, 7.92, 10.29], [-3.2, 3.96, 10.51], [-5.49, 3.96, 10.64], [-0.0, 1.95, 11.46], [-0.0, 5.96, 11.46], [-2.39, 2.12, 11.6], [-2.39, 5.8, 11.6], [-5.64, 1.84, 13.73], [-5.64, 6.08, 13.73], [-3.25, 2.0, 13.87], [-3.25, 5.91, 13.87], [-2.24, 0.0, 14.72], [-6.44, 0.0, 14.85], [-6.42, 3.96, 15.0], [-2.5, 3.96, 15.06], [-5.75, 0.0, 17.03], [-3.17, 0.0, 17.09], [-3.19, 3.96, 17.24], [-5.48, 3.96, 17.37], [-0.0, 1.95, 18.22], [-0.0, 5.96, 18.22], [-2.39, 2.12, 18.36], [-2.39, 5.8, 18.36], [-5.64, 1.84, 20.49], [-5.64, 6.08, 20.49], [-3.25, 2.0, 20.63], [-3.25, 5.91, 20.63], [-2.24, 0.0, 21.48], [-6.44, 0.0, 21.61], [-6.42, 3.96, 21.76], [-2.5, 3.96, 21.82], [-5.75, 0.0, 23.8], [-3.17, 0.0, 23.85], [-3.19, 3.96, 24.0], [-5.48, 3.96, 24.13], [-0.0, 1.95, 24.98], [-0.0, 5.96, 24.98], [-2.39, 2.12, 25.12], [-2.39, 5.8, 25.12], [-5.64, 1.82, 27.24], [-5.63, 6.08, 27.22], [-3.26, 1.96, 27.38], [-3.25, 5.92, 27.39], [-2.18, 7.91, 28.22], [-6.51, 7.9, 28.31], [-6.57, 3.96, 28.38], [-2.48, 3.93, 28.5], [-5.9, 7.64, 30.5], [-3.35, 7.82, 30.42], [-3.36, 3.88, 30.6], [-5.63, 3.96, 30.79], [-18.29, 1.94, 32.52], [-18.28, 6.02, 32.53], [-2.74, 2.04, 31.96], [-2.69, 5.72, 31.93], [-18.73, 1.83, 6.89], [-18.73, 6.09, 6.89], [-16.57, 1.98, 7.71], [-16.57, 5.93, 7.72], [-15.28, 7.91, 7.86], [-19.46, 0.0, 8.05], [-19.33, 3.96, 8.23], [-15.47, 3.96, 8.34], [-18.77, 0.0, 10.26], [-16.18, 7.92, 10.29], [-16.19, 3.96, 10.51], [-18.48, 3.96, 10.64], [-12.99, 1.95, 11.46], [-12.99, 5.96, 11.46], [-15.38, 2.12, 11.6], [-15.38, 5.8, 11.6], [-18.63, 1.84, 13.73], [-18.63, 6.08, 13.73], [-16.24, 2.0, 13.87], [-16.24, 5.91, 13.87], [-15.23, 0.0, 14.72], [-19.43, 0.0, 14.85], [-19.41, 3.96, 15.0], [-15.49, 3.96, 15.06], [-18.74, 0.0, 17.03], [-16.16, 0.0, 17.09], [-16.18, 3.96, 17.24], [-18.47, 3.96, 17.37], [-12.99, 1.95, 18.22], [-12.99, 5.96, 18.22], [-15.38, 2.12, 18.36], [-15.38, 5.8, 18.36], [-18.63, 1.84, 20.49], [-18.63, 6.08, 20.49], [-16.24, 2.0, 20.63], [-16.24, 5.91, 20.63], [-15.23, 0.0, 21.48], [-19.43, 0.0, 21.61], [-19.41, 3.96, 21.76], [-15.49, 3.96, 21.82], [-18.74, 0.0, 23.8], [-16.16, 0.0, 23.85], [-16.18, 3.96, 24.0], [-18.47, 3.96, 24.13], [-12.99, 1.95, 24.98], [-12.99, 5.96, 24.98], [-15.38, 2.12, 25.12], [-15.38, 5.8, 25.12], [-18.64, 1.85, 27.3], [-18.63, 6.07, 27.3], [-16.26, 2.04, 27.38], [-16.26, 5.88, 27.38], [-15.29, 7.92, 28.2], [-19.35, 7.91, 28.52], [-19.37, 3.96, 28.59], [-15.41, 3.96, 28.56], [-18.61, 0.02, 30.9], [-16.0, 0.05, 30.61], [-16.13, 3.99, 30.73], [-18.45, 3.98, 31.03], [-10.88, 2.3, 32.9], [-10.57, 5.88, 32.64], [-15.28, 2.19, 32.05], [-15.29, 5.81, 32.04], [-6.74, 5.99, 44.31], [-8.69, 4.01, 42.26], [-6.74, 5.99, 40.26], [-8.78, 3.99, 38.06], [-6.69, 6.01, 36.3], [-8.57, 3.88, 34.08], [-2.84, 5.99, 44.31], [-4.79, 4.01, 42.26], [-2.84, 5.99, 40.26], [-4.76, 3.99, 38.15], [-2.79, 6.07, 36.05], [-4.65, 4.01, 33.94], [-18.43, 5.99, 44.31], [-0.89, 4.01, 42.26], [-18.43, 5.99, 40.26], [-0.87, 4.02, 38.11], [-18.65, 6.03, 35.92], [-0.89, 3.95, 33.78], [-14.53, 5.99, 44.31], [-16.48, 4.01, 42.26], [-14.53, 5.99, 40.26], [-16.51, 4.01, 38.12], [-14.47, 6.1, 36.1], [-16.63, 3.99, 34.28], [-10.63, 5.99, 44.31], [-12.58, 4.01, 42.26], [-10.64, 5.99, 40.26], [-12.58, 4.02, 38.12], [-10.9, 5.85, 35.64], [-13.11, 4.06, 33.77], [-6.74, 2.03, 44.31], [-8.69, 0.06, 42.26], [-6.74, 2.03, 40.26], [-8.76, 0.09, 38.07], [-6.62, 2.03, 36.06], [-8.81, 0.13, 34.11], [-2.84, 2.03, 44.31], [-4.79, 0.06, 42.26], [-2.84, 2.03, 40.26], [-4.77, 0.08, 38.19], [-2.76, 1.97, 36.06], [-4.72, 0.19, 33.98], [-18.43, 2.03, 44.31], [-0.89, 0.06, 42.26], [-18.43, 2.03, 40.26], [-0.87, 0.05, 38.18], [-18.66, 1.95, 35.94], [-0.91, 7.91, 33.67], [-14.53, 2.03, 44.31], [-16.48, 0.06, 42.26], [-14.53, 2.03, 40.26], [-16.52, 0.05, 38.16], [-14.45, 1.92, 36.09], [-16.54, 0.04, 34.22], [-10.63, 2.03, 44.31], [-12.58, 0.06, 42.26], [-10.64, 2.03, 40.26], [-12.49, 0.04, 38.11], [-11.02, 2.14, 35.69], [-12.77, -0.0, 33.58]], "largest_force_eV_per_A": 0.062}, "notes_on_the_results": {"warnings": ["The joined cell has rearranged, moving an atom of Se in Cu₂MgSiSe₄ by 2.7 Å, and another search could end elsewhere.", "The crystals have begun to react or mix, and the values include that. These atoms have lost at least half of their shortest bonds to their own crystal, and are bonded to the other: 1 Se of Cu₂MgSiSe₄ (from Cu to Sr), 1 Cu of Cu₂MgSiSe₄ (from Se to Sr), 1 Se of Cu₂MgSiSe₄ (from Si to Sr) and 1 Cu of Cu₂MgSiSe₄ (from Se to Tl)."]}, "run_times": ["structure search with the learned potential PET-MAD and D3 (252 atoms): 620 s on 16 vCPUs (AMD EPYC).", "r²SCAN+rVV10 potentials and edges of a bulk crystal in our DFT code (16 atoms): 14 s on 16 vCPUs (AMD EPYC).", "HSE06 band edges of a bulk crystal in our DFT code (16 atoms): 12 s on 16 vCPUs (Intel Xeon).", "r²SCAN+rVV10 relaxation of a slab in our DFT code, 2 runs (192 to 252 atoms): 660 to 2,385 s each on 16 vCPUs (Intel Xeon).", "r²SCAN+rVV10 single point of a slab in our DFT code (252 atoms): 354 s on 60 vCPUs (AMD EPYC).", "r²SCAN+rVV10 single point of a slab in our DFT code (192 atoms): 312 s on 16 vCPUs (Intel Xeon).", "r²SCAN+rVV10 relaxation of a slab in our DFT code, 2 runs (60 atoms): 204 to 426 s each on 16 vCPUs (Intel Xeon).", "r²SCAN+rVV10 single point of a slab in our DFT code, 2 runs (60 atoms): 204 to 399 s each on 16 vCPUs (Intel Xeon).", "r²SCAN+rVV10 relaxation of a slab in our DFT code (252 atoms): 9,191 s on 60 vCPUs (Intel Xeon).", "r²SCAN+rVV10 single point of a slab in our DFT code (252 atoms): 4,217 s on 60 vCPUs (AMD EPYC)."]}